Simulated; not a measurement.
{"formula": "Sr5RhCl5", "space_group": "C2/m", "property": "effective masses", "method": {"name": "r²SCAN+rVV10 without spin–orbit coupling or phonons, as the bare bands' conductivity masses, averaged over each edge's carriers at 300 K", "program": "The DFT code and BoltzTraP2 26.3.1", "known_error": "We have no test on magnets, whose masses depend strongly on the functional."}, "notes": ["A carrier's mass is the harmonic mean over directions.", "The distance to the next band is the least at one k-point, among the states within 0.1 eV of the edge.", "The masses are averaged over magnetic domains.", "The moments are held in their order, which a real crystal may have lost at 300 K. Another order, even of nearly the same energy, can halve or double a heavy mass.", "The remaining notes are on the crystal's structure and ground state.", "r²SCAN+rVV10 can choose the wrong magnetic order, or give one to a crystal that really has none."], "caution": "Some of these results are doubtful; see the notes after them.", "values": {"electron_mass_mₑ": 2.6, "electron_masses_by_direction_mₑ": {"at 24° from the normal to the ab plane": 2.0, "along b": 3.0, "at 3° from [10−1]": 3.1}, "electron_density_of_states_mass_mₑ": 2.4, "effective_density_of_conduction_states_at_300_K_per_cm3": 9.3e+19, "distance_to_the_next_conduction_band_of_its_spin_eV": 0.14, "hole_mass_mₑ": 0.95, "hole_masses_by_direction_mₑ": {"along b": 0.61, "at 12° from the normal to the ab plane": 0.86, "at 12° from a": 2.8}, "hole_density_of_states_mass_mₑ": 1.4, "effective_density_of_valence_states_at_300_K_per_cm3": 4.4e+19, "distance_to_the_next_valence_band_of_its_spin_eV": 0.04}, "structure": {"cell": {"a": 14.199, "b": 5.921, "c": 8.708, "beta": 105.9}, "sites": [["Sr", "2a", 0, 0, 0], ["Sr", "4i", 0.3502, 0, 0.6856], ["Sr", "4i", 0.3609, 0, 0.1658], ["Rh", "2b", 0, 0.5, 0], ["Cl", "2d", 0, 0.5, 0.5], ["Cl", "4i", 0.1912, 0, 0.8586], ["Cl", "4i", 0.2107, 0, 0.3546]], "relaxed_in": "r²SCAN+rVV10", "starting_structure": "a guess, made by putting other elements into a known structure and scaling its cell"}, "ground_state": {"method": "r²SCAN+rVV10", "program": "dft", "energy_above_hull_meV_per_atom": 82, "magnetic_order": "antiferromagnetic"}, "notes_on_the_results": {"notes": ["The gap of these bands, 0.15 eV, is well under HSE06's, 0.40, so their edges may be other states than the real ones, or have other shapes.", "The magnetic cell is twice as large as the crystal's primitive cell. That folds the bands, so the next band can be the same one, brought from another wavevector.", "The remaining notes are on the crystal's structure and ground state.", "In r²SCAN+rVV10, a gap as narrow as this crystal's is often half the real one, or less."]}, "run_times": {"this_property": ["r²SCAN+rVV10 single point with band energies, 5 runs (22 atoms, 60 k-points, spin-polarised): from 93 s (bands at 46 k-points) to 3.5 min (bands at 263 k-points) on 16 vCPUs (Intel Xeon), summing to 14 min.", "BoltzTraP2, band interpolation and Boltzmann transport (22 atoms, 12 bands, 548 irreducible k-points): 8 s on 4 vCPUs (Intel Xeon).", "Together these used 3.7 vCPU-hours."]}}